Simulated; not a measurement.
{"formula": "IrPdSn2", "space_group": "Pmc2_1", "property": "orbital make-up of the electronic states", "method": {"name": "r²SCAN, with Löwdin's projections of the states", "program": "our DFT code", "known_error": "In our tests on 61 crystals, our DFT code and VASP agreed within 0.05 eV on a centre and 1 point on a share nine times in ten, but another choice of orbitals often changes a share by 10 to 60% of itself, and typically moves a centre by 0.1 eV, or by 0.3 for an early metal's d and 0.7 for a metal's p."}, "notes": ["Our DFT code projects the states on free atoms' orbitals, made orthogonal by Löwdin's method, and our own script averages over energy, so counts and shares are approximate.", "A shell's centre is the mean energy of the middle 80% of its filled states, over all its element's atoms, and its marks are the means around their 10% and 90% points. Its count includes its share of the bonds, so a formally empty shell has one too.", "Energies are from the Fermi level, and states are counted down to −12 eV, or −17 for Sn 5s and Sn 5p. A shell may have gaps between its marks, so its centre is a mean and needn't be a level. Weight in a distant band can pull a mark far out, and the centre too.", "Densities of states are of both spins, and are converged to about 5%, except beside narrow peaks and in dips. Those at the Fermi level are averaged over about 0.1 eV, so beside a steep edge they take in its tail.", "The rest of the states lies in shells that aren't named, such as most elements' outer s, or in no orbital, as between the atoms. Most metals' empty p shells aren't projected on, so their neighbours' counts and shares take in part of that weight.", "These states are calculated without spin–orbit coupling, which would split Ir 5d and Sn 5p."], "values": {"filled_shells": {"Ir 5d": {"electrons_per_atom": 8.2, "centre_eV": -2.73, "lower_mark_eV": -5.1, "upper_mark_eV": -1.1}, "Pd 4d": {"electrons_per_atom": 9.3, "centre_eV": -3.48, "lower_mark_eV": -5.0, "upper_mark_eV": -2.1}, "Sn 5s": {"electrons_per_atom": 1.4, "centre_eV": -7.71, "lower_mark_eV": -9.8, "upper_mark_eV": -2.6}, "Sn 5p": {"electrons_per_atom": 2.5, "centre_eV": -3.56, "lower_mark_eV": -6.9, "upper_mark_eV": -0.7}}, "states_at_the_fermi_level_per_eV_per_atom": 0.26, "mean_states_per_eV_per_atom_in_ranges_from_the_fermi_level": {"−1.5 to 0 eV": 0.54, "−0.3 to 0 eV": 0.32, "0 to 0.3 eV": 0.23, "0 to 1.5 eV": 0.33}, "shares_at_the_fermi_level_percent": {"Sn 5p": 46, "Ir 5d": 24, "Pd 4d": 13, "Sn 5s": 10, "the rest": 7}, "states_at_the_fermi_level_per_eV_per_atom_of_its_element": {"Ir 5d": 0.25, "Pd 4d": 0.13, "Sn 5s": 0.051, "Sn 5p": 0.24}}, "structure": {"cell": {"a": 4.005, "b": 6.708, "c": 5.771}, "sites": [["Ir", "2a", 0, 0.0314, 0], ["Pd", "2b", 0.5, 0.4595, 0.0122], ["Sn", "2a", 0, 0.3327, 0.3002], ["Sn", "2b", 0.5, 0.1554, 0.7147]], "relaxed_in": "r²SCAN", "starting_structure": "a guess, made by putting other elements into another crystal's structure, and relaxing or resizing it with learned potentials"}, "ground_state": {"method": "r²SCAN", "program": "our DFT code", "energy_above_hull_meV_per_atom": 0, "magnetic_order": "none"}, "notes_on_the_results": {"notes": ["Within 1.5 eV of the Fermi level the density of states, per eV and atom and averaged over about 0.1 eV, is highest (0.78) at −1.20 eV. Within 1.5 eV of the Fermi level it is lowest (0.22) at +0.15 eV."]}, "run_times": {"this_property": ["Our DFT code, r²SCAN single point with density of states (8 atoms, 324 k-points, 1,920-point k-mesh for the density of states): 47 s on 16 vCPUs (AMD EPYC)."]}}